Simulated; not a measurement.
{"series": "Adsorption of BF3 on rutile TiO₂(110)", "what_changes": "how the surface is ended", "about": "These values are gathered from the members' own records, and the series may have further members that aren't given here. A pair of members is compared in the methods that have both. The methods disagree on it if two put it in opposite orders, each by more than any stated margin, and it's otherwise too close to tell if one is within that margin. Signs are counted likewise. A percentage is null where the mean size is within the margin. Agreement between methods doesn't show that they're right.", "quantities": [{"quantity": "adsorption energy, in eV", "methods_and_checks": ["Plane-wave PAW DFT, with one adsorbate in a periodic slab's cell. A learned potential proposed the poses, r²SCAN+rVV10 relaxed the best, and the other functionals took its lowest structure, which they relaxed again on metals and left as it was elsewhere, so another form may be lower in them. Each value is for the lowest structure found in which the adsorbate stays whole, counted from the clean slab and the free adsorbate, and is negative for binding. A member that reacted in every start, or in effect in its lowest structure, is missing. Reactions weren't searched for and no barrier was calculated, so a member with no remark on a lower product may be only metastable too. Members can also differ in their cell, as each one's coverage shows, and unlike surfaces in their slab's thickness and in how fully they're ended."], "members": [{"member": "bare rutile TiO₂(110)", "note": "0.9 per nm²; F bonded to the surface's Ti at 2.13 Å; the search also met a lower product of a reaction, at -1.54 eV in r²SCAN+rVV10; its class is unchecked against measurements", "r²SCAN+rVV10": -1.15, "rev-vdW-DF2": -0.8, "RPBE-D3": -0.42, "HSE06-D3": -0.99, "ωB97M-V": -1.11}, {"member": "chlorinated rutile TiO₂(110), with 2.6 terminal Cl and 2.6 bridging Cl per nm²", "note": "0.9 per nm²; F bonded to the surface's Ti at 2.08 Å, reaching below the outermost atoms; its class is unchecked against measurements", "r²SCAN+rVV10": -0.89, "rev-vdW-DF2": -0.55, "RPBE-D3": -0.09, "HSE06-D3": -0.71, "ωB97M-V": -0.86}, {"member": "fluorinated rutile TiO₂(110), with 5.2 terminal F and 5.2 bridging F per nm²", "note": "0.9 per nm²; no bond to the surface; counted from a metastable form of the clean slab; its class is unchecked against measurements", "r²SCAN+rVV10": -0.34, "rev-vdW-DF2": -0.2, "RPBE-D3": -0.16, "HSE06-D3": -0.27, "ωB97M-V": -0.31}], "agreement": {"margin": 0.05, "all methods": {"on_each_member's_sign": {"agree": 3, "disagree": 0}, "on_each_pair's_order": {"agree": 2, "disagree": 1}}, "rev-vdW-DF2 against r²SCAN+rVV10": {"on_each_member's_sign": {"agree": 3, "disagree": 0}, "on_each_pair's_order": {"agree": 3, "disagree": 0}, "mean_difference": 0.277, "mean_absolute_difference_as_percent_of_the_mean_size": 34.9, "mean_absolute_difference_in_changes_between_members_as_percent_of_their_mean_size": 25.9}, "RPBE-D3 against r²SCAN+rVV10": {"on_each_member's_sign": {"agree": 3, "disagree": 0}, "on_each_pair's_order": {"agree": 2, "disagree": 1}, "mean_difference": 0.57, "mean_absolute_difference_as_percent_of_the_mean_size": 71.8, "mean_absolute_difference_in_changes_between_members_as_percent_of_their_mean_size": 76.5}, "HSE06-D3 against r²SCAN+rVV10": {"on_each_member's_sign": {"agree": 3, "disagree": 0}, "on_each_pair's_order": {"agree": 3, "disagree": 0}, "mean_difference": 0.137, "mean_absolute_difference_as_percent_of_the_mean_size": 17.2, "mean_absolute_difference_in_changes_between_members_as_percent_of_their_mean_size": 13.6}, "ωB97M-V against r²SCAN+rVV10": {"on_each_member's_sign": {"agree": 3, "disagree": 0}, "on_each_pair's_order": {"agree": 3, "disagree": 0}, "mean_difference": 0.0333, "mean_absolute_difference_as_percent_of_the_mean_size": 4.2, "mean_absolute_difference_in_changes_between_members_as_percent_of_their_mean_size": 1.2}}}]}